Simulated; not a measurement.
{"material": "Fm-3m HfO₂(110) on F-43m BN(110)", "family": "junctions of semiconductors and insulators", "design": {"substrate": "BN F-43m", "film": "HfO2 Fm-3m", "fit": 1}, "method": "One abrupt interface between two stoichiometric slabs in vacuum, at 0 K, with the film strained to the substrate. Indices are on the axes of each space group's standard setting. Each crystal was relaxed beforehand in r²SCAN+rVV10 in VASP. The learned potential PET-MAD ranked its faces and endings, and with D3 chose the arrangement, and but for magnetic metals and some other magnets set the film's thinning and inner displacements and each slab's far face, which DFT holds as they are. r²SCAN+rVV10 in our DFT code (PAW, 480 eV, dipole correction) relaxed up to 6 Å on each side of the interface, and the same atoms of each slab alone, for up to three pairs of endings. The values are those of the pair with the highest work of separation less the cost of its two cuts, which is the potential's less what the bare slabs gain in DFT. Band edges are those of the unstrained bulk crystals in HSE06, plus any spin–orbit shift from r²SCAN in VASP, lined up by the atoms' potentials in each slab's middle, and followed to the interface along any field there.", "check_against_measurements": {"summary": "The valence offsets were compared with published measurements on 103 pairs, whatever face was measured, and the conduction offsets on 40, many of them derived from measured gaps. They were 0.91 and 0.93 eV off (root mean square). Half of the valence offsets were within 0.38 eV, but 19 missed by over 1 eV, and the worst by 3.9 eV. Sorted afterwards, those with a face that is said to be made neutral by a partly filled plane, or with a warning of a field, did no better than predicting no change, and those with a gap of over 6 eV were about 1.2 eV off. The work and the dipole are unchecked. About a fifth of the library was added after this comparison: most of its magnets, ordered alloys and semimetals, every crystal of over 24 atoms, and those with Pr, Nd or a noble gas.", "properties": {"valence offset": {"bar": "missed, with a mean error in a change of 0.92 eV, against a bar of 0.35 and 1.76 for predicting no change", "least_change_taken_as_resolved": "0.95 eV"}, "conduction offset": {"bar": "missed, with a mean error in a change of 0.70 eV, against a bar of 0.35 and 1.42 for predicting no change", "least_change_taken_as_resolved": "0.95 eV"}}}, "known_limit": "Our DFT code often warns that a k-mesh, which is shifted off Γ, lacks the crystal's symmetry. For 107 bulk crystals with that warning, the HSE06 gaps were within 0.1 eV of VASP's. Its effect on the slabs is untested.", "warnings": ["Nothing tests how far the two crystals would react in time, or whether this interface could be grown. Other faces, endings or oxygen contents can give very different values."], "substrate": {"formula": "BN", "space_group": "F-43m", "lattice_lengths_A": [3.611, 3.611, 3.611], "face": "(110)", "cells_in_the_ending": 1, "outer_planes_before_relaxing": "BN, BN at 1.3 Å, BN at 2.6 Å", "on_the_relaxed_bare_face": "each element's outermost atom lies at a depth of 0.0 Å for N and 0.2 Å for B", "hse06_gap_eV": 5.79, "r2scan_rvv10_gap_without_spin_orbit_coupling_eV": 4.96, "spin_orbit_coupling_included": false, "bare_ionisation_energy_eV": 7.96, "bare_electron_affinity_eV": 2.17}, "film": {"formula": "HfO2", "space_group": "Fm-3m", "lattice_lengths_A": [5.038, 5.038, 5.038], "face": "(110)", "cells_in_the_ending": 1, "outer_planes_before_relaxing": "HfO₂, HfO₂ at 1.8 Å", "on_the_relaxed_bare_face": "each element's outermost atom lies at a depth of 0.0 Å for O and 0.3 Å for Hf", "note": "The lattice lengths are the unstrained crystal's, and the bare levels the strained film's.", "hse06_gap_eV": 5.43, "r2scan_rvv10_gap_without_spin_orbit_coupling_eV": 4.29, "spin_orbit_coupling_included": true, "bare_ionisation_energy_eV": 6.68, "bare_electron_affinity_eV": 1.25}, "fit": "1 cell of HfO₂(110) on 2 of BN(110), with [1-10] along [001], in 18.4 Å² and 77 atoms; the film is strained by +1.4% and +1.4% in the plane and −1.1% along its normal", "values": {"valence_offset_eV": -1.2, "conduction_offset_eV": -1.56, "work_of_separation_J_per_m2": 2.61, "shortest_distance_across_A": 1.53, "interface_dipole_eV": -2.49, "alignment": "staggered (type II), with the lower conduction edge in HfO₂ and the higher valence edge in BN"}, "standard_errors": {}, "definitions": {"valence_offset_eV": "The film's valence edge less the substrate's.", "conduction_offset_eV": "The film's conduction edge less the substrate's.", "work_of_separation_J_per_m2": "The energy to part the interface into two relaxed slabs, with the film still strained.", "shortest_distance_across_A": "The shortest distance between an atom of the substrate and one of the film.", "interface_dipole_eV": "How far joining raises the film's levels against the substrate's, from where a common vacuum level puts them."}, "search": ["the learned potential PET-MAD, with D3's dispersion, relaxed 32 placings, and has a work of separation of 2.62 J/m² for this one", "BN ends, before relaxing and in one cell of its face, in BN, BN at 1.3 Å, BN at 2.6 Å", "HfO₂ ends, before relaxing and in one cell of its face, in HfO₂, HfO₂ at 1.8 Å"], "other_endings": [], "bonding": "shortest distance across 1.53 Å (O–B, the film's atom first); contacts within 1.17 times their covalent radii and 0.7 Å of both atoms' shortest: O–B 5.4 per nm² at 1.53 Å, Hf–N 5.4 per nm² at 2.11 Å, Hf–B 5.4 per nm² at 2.68 Å", "structure": {"cell_A": [[0.0, 3.611, 0.0], [-5.106, 0.0, 0.0], [0.0, 0.0, 46.08]], "symbols": "B N B N B N B N B N B N B N B N B N B N B N B N B N B N B N B N B N B N B N B N B N B N Hf O O Hf O O Hf O O Hf O O Hf O O Hf O O Hf O O Hf O O Hf O O Hf O O Hf O O", "substrate_atoms": 44, "positions_from_the_learned_potential_A": [[-2.55, 3.42, 7.09], [-1.28, 2.76, 6.87], [-1.28, 1.8, 8.1], [-2.55, 0.92, 8.11], [-2.55, 3.61, 9.44], [-1.28, 2.71, 9.42], [-1.28, 1.81, 10.69], [-2.55, 0.9, 10.69], [-2.55, 3.61, 11.97], [-1.28, 2.71, 11.97], [-1.28, 1.81, 13.24], [-2.55, 0.9, 13.24], [-2.55, 0.0, 14.52], [-1.28, 2.71, 14.52], [-1.28, 1.81, 15.8], [-2.55, 0.9, 15.8], [-2.55, 3.6, 17.04], [-1.28, 2.7, 17.06], [-1.26, 1.81, 18.37], [-2.55, 0.91, 18.34], [-2.52, 3.44, 19.36], [-1.3, 2.72, 19.59], [-0.0, 3.42, 7.09], [-3.83, 2.76, 6.87], [-3.83, 1.8, 8.1], [-0.0, 0.92, 8.11], [-5.11, 3.61, 9.44], [-3.83, 2.71, 9.42], [-3.83, 1.81, 10.69], [-5.11, 0.9, 10.69], [0.0, 3.61, 11.97], [-3.83, 2.71, 11.97], [-3.83, 1.81, 13.24], [-5.11, 0.9, 13.24], [-5.11, 0.0, 14.52], [-3.83, 2.71, 14.52], [-3.83, 1.81, 15.8], [0.0, 0.9, 15.8], [-0.0, 0.0, 17.09], [-3.83, 2.7, 17.06], [-3.85, 1.79, 18.34], [-0.0, 0.91, 18.38], [-0.03, 3.57, 19.72], [-3.82, 2.73, 19.54], [-4.01, 2.24, 38.87], [-2.71, 0.44, 39.14], [-0.01, 0.44, 39.21], [-1.4, 0.44, 37.61], [-0.26, 2.24, 37.38], [-2.76, 2.24, 37.31], [-3.49, 2.24, 35.35], [-1.96, 0.44, 35.56], [-4.48, 0.44, 35.39], [-0.97, 0.44, 33.7], [-4.81, 2.24, 33.7], [-2.24, 2.24, 33.7], [-3.53, 2.24, 31.94], [-2.26, 0.44, 31.94], [-4.79, 0.44, 31.94], [-0.97, 0.44, 30.18], [-4.81, 2.24, 30.18], [-2.24, 2.24, 30.18], [-3.53, 2.24, 28.41], [-2.26, 0.44, 28.41], [-4.79, 0.44, 28.41], [-0.97, 0.44, 26.65], [-4.81, 2.24, 26.65], [-2.24, 2.24, 26.65], [-3.55, 2.24, 24.95], [-2.47, 0.43, 24.86], [-5.01, 0.44, 24.85], [-0.97, 0.43, 23.03], [-4.64, 2.26, 23.09], [-2.01, 2.23, 23.17], [-3.43, 2.14, 21.53], [-2.5, 0.4, 21.52], [-5.01, 0.58, 21.08]], "relaxed_positions_A": [[-2.55, 3.42, 7.09], [-1.28, 2.76, 6.87], [-1.28, 1.8, 8.1], [-2.55, 0.92, 8.11], [-2.55, 3.61, 9.44], [-1.28, 2.71, 9.42], [-1.28, 1.81, 10.69], [-2.55, 0.9, 10.69], [-2.55, 3.61, 11.97], [-1.28, 2.71, 11.97], [-1.28, 1.81, 13.24], [-2.55, 0.9, 13.24], [-2.55, 0.0, 14.52], [-1.28, 2.71, 14.52], [-1.28, 1.81, 15.8], [-2.55, 0.9, 15.8], [-2.55, 3.59, 17.04], [-1.27, 2.71, 17.06], [-1.26, 1.81, 18.38], [-2.56, 0.92, 18.34], [-2.53, 3.45, 19.35], [-1.31, 2.73, 19.61], [-0.0, 3.42, 7.09], [-3.83, 2.76, 6.87], [-3.83, 1.8, 8.1], [-0.0, 0.92, 8.11], [-5.11, 3.61, 9.44], [-3.83, 2.71, 9.42], [-3.83, 1.81, 10.69], [-5.11, 0.9, 10.69], [0.0, 3.61, 11.97], [-3.83, 2.71, 11.97], [-3.83, 1.81, 13.24], [-5.11, 0.9, 13.24], [-5.11, 0.0, 14.52], [-3.83, 2.71, 14.52], [-3.83, 1.81, 15.8], [0.0, 0.9, 15.8], [-0.0, 0.0, 17.09], [-3.84, 2.7, 17.06], [-3.86, 1.79, 18.35], [-0.01, 0.91, 18.39], [-0.04, 3.57, 19.71], [-3.82, 2.74, 19.55], [-3.97, 2.25, 38.88], [-2.68, 0.45, 39.16], [0.02, 0.44, 39.22], [-1.36, 0.44, 37.62], [-0.23, 2.25, 37.39], [-2.73, 2.25, 37.32], [-3.46, 2.25, 35.36], [-1.92, 0.45, 35.57], [-4.45, 0.44, 35.4], [-0.94, 0.45, 33.71], [-4.78, 2.25, 33.71], [-2.21, 2.25, 33.71], [-3.49, 2.25, 31.95], [-2.22, 0.44, 31.95], [-4.76, 0.44, 31.95], [-0.94, 0.45, 30.19], [-4.78, 2.25, 30.19], [-2.21, 2.25, 30.19], [-3.49, 2.25, 28.42], [-2.22, 0.44, 28.42], [-4.76, 0.44, 28.42], [-0.94, 0.45, 26.66], [-4.78, 2.25, 26.66], [-2.21, 2.25, 26.66], [-3.52, 2.25, 24.94], [-2.48, 0.44, 24.92], [-5.01, 0.45, 24.86], [-0.92, 0.44, 23.0], [-4.6, 2.27, 23.09], [-1.97, 2.23, 23.21], [-3.39, 2.14, 21.53], [-2.48, 0.4, 21.57], [-4.99, 0.59, 21.1]], "largest_force_eV_per_A": 0.204}, "run_times": ["structure search with the learned potential PET-MAD and D3 (77 atoms): 330 s on 16 vCPUs (AMD EPYC).", "r²SCAN+rVV10 potentials and edges of a bulk crystal in our DFT code, 2 runs (2 to 3 atoms): 5 to 7 s each on 16 vCPUs (AMD EPYC, Intel Xeon).", "HSE06 band edges of a bulk crystal in our DFT code, 2 runs (2 to 3 atoms): 6 to 8 s each on 16 vCPUs (AMD EPYC, Intel Xeon).", "r²SCAN+rVV10 relaxation of a slab in our DFT code, 3 runs (33 to 77 atoms): 38 to 667 s each on 16 vCPUs (AMD EPYC, Intel Xeon).", "r²SCAN+rVV10 single point of a slab in our DFT code, 3 runs (33 to 77 atoms): 13 to 57 s each on 16 vCPUs (AMD EPYC, Intel Xeon)."]}